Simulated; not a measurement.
{"series": "Al clusters on monolayer MoSe₂", "what_changes": "the number of atoms", "about": "These values are gathered from the members' own records, and the series may have further members that aren't given here. A pair of members is compared in the methods that have both. The methods disagree on it if two put it in opposite orders, each by more than any stated margin, and it's otherwise too close to tell if one is within that margin. Signs are counted likewise. A percentage is null where the mean size is within the margin. Agreement between methods doesn't show that they're right.", "quantities": [{"quantity": "binding of the last atom, against a lone adatom, in eV", "methods_and_checks": ["Slab DFT in our DFT code, on the lowest flat and heaped clusters that a search with learned potentials and DFT found. Each semilocal method relaxed those, and any hybrid's or VASP's values are single points. A positive binding is a gain. One that breaks or much stretches a bond of the slab counts as reacted, and is used only where no other was found, or where most clusters react. A cluster is heaped if an atom sits on top of others, or stands over 1.2 Å above one and clearly further from the slab, so an upright one counts. Any other is called flat, and can be tilted, puckered or even three-dimensional. Either may be a saddle. This method missed our own marks against measurements. In r²SCAN+rVV10, dimers' binding on metals had a median error of 47% (0.09 eV; always guessing the measured median gives 34%), too strong in 6 of 14, with the right sign in 10 of 11 changes over 0.1 eV. Lone atoms' binding, nearly all on metals, had a median error of 26% (0.53 eV; always guessing the measured median gives 15%), too strong in 21 of 26, with the right sign in 48 of 62 changes over 0.1 eV. Whether the flat cluster of six is the lower gave the observed wetting in 50 of 59 pairs, and wrongly said 'wets' in 9 and 'does not wet' in 0, while guessing that metals alone are wetted gets 50. No nitride, silica or passivated face was among these. The search can miss a form's lowest cluster, and the slab, its mesh or a sheet's cell can be too small. A search of twice the effort from another seed, on 25 random pairs whose surface mostly stays intact, ended over 0.1 eV lower for 8 of 129 structures and as much higher for 1 (by at most 1.2 eV, or 11% of that one's binding against free atoms). It found 6 forms that the first hadn't, and missed 3. With a denser mesh (and a metal one layer thicker) or a wider sheet, the binding per atom of 12 clusters of four against free atoms moved by at most 0.09 eV (2%). Heaped less flat moved by at most 0.11 eV (10% of its mean size), but for one case whose new search missed the lowest heap, by 2.0 eV."], "members": [{"member": "2 atoms", "r²SCAN+rVV10": 0.38, "PBEsol": 0.5, "rev-vdW-DF2": 0.38, "HSE06+D3(BJ)": 0.06}, {"member": "3 atoms", "note": "Its own record lists doubts.", "r²SCAN+rVV10": 1.02, "PBEsol": 0.72, "rev-vdW-DF2": 0.73}, {"member": "4 atoms", "note": "Its own record lists doubts.", "r²SCAN+rVV10": 1.51, "PBEsol": 1.62, "rev-vdW-DF2": 1.47}, {"member": "5 atoms", "r²SCAN+rVV10": 1.06, "PBEsol": 1.08, "rev-vdW-DF2": 0.81}, {"member": "6 atoms", "r²SCAN+rVV10": 2.0, "PBEsol": 1.96, "rev-vdW-DF2": 1.63}], "agreement": {"margin": 0.05, "all methods": {"on_each_member's_sign": {"agree": 5, "disagree": 0}, "on_each_pair's_order": {"agree": 9, "disagree": 0, "too_close_to_tell": 1}}, "PBEsol against r²SCAN+rVV10": {"on_each_member's_sign": {"agree": 5, "disagree": 0}, "on_each_pair's_order": {"agree": 9, "disagree": 0, "too_close_to_tell": 1}, "mean_difference": -0.018, "mean_absolute_difference_as_percent_of_the_mean_size": 9.9, "mean_absolute_difference_in_changes_between_members_as_percent_of_their_mean_size": 26.5}, "rev-vdW-DF2 against r²SCAN+rVV10": {"on_each_member's_sign": {"agree": 5, "disagree": 0}, "on_each_pair's_order": {"agree": 9, "disagree": 0, "too_close_to_tell": 1}, "mean_difference": -0.19, "mean_absolute_difference_as_percent_of_the_mean_size": 15.9, "mean_absolute_difference_in_changes_between_members_as_percent_of_their_mean_size": 26.5}}}, {"quantity": "energy per atom over the bulk metal, in eV", "methods_and_checks": ["Slab DFT in our DFT code, on the lowest flat and heaped clusters that a search with learned potentials and DFT found. Each semilocal method relaxed those, and any hybrid's or VASP's values are single points. A positive binding is a gain. One that breaks or much stretches a bond of the slab counts as reacted, and is used only where no other was found, or where most clusters react. A cluster is heaped if an atom sits on top of others, or stands over 1.2 Å above one and clearly further from the slab, so an upright one counts. Any other is called flat, and can be tilted, puckered or even three-dimensional. Either may be a saddle. This method missed our own marks against measurements. In r²SCAN+rVV10, dimers' binding on metals had a median error of 47% (0.09 eV; always guessing the measured median gives 34%), too strong in 6 of 14, with the right sign in 10 of 11 changes over 0.1 eV. Lone atoms' binding, nearly all on metals, had a median error of 26% (0.53 eV; always guessing the measured median gives 15%), too strong in 21 of 26, with the right sign in 48 of 62 changes over 0.1 eV. Whether the flat cluster of six is the lower gave the observed wetting in 50 of 59 pairs, and wrongly said 'wets' in 9 and 'does not wet' in 0, while guessing that metals alone are wetted gets 50. No nitride, silica or passivated face was among these. The search can miss a form's lowest cluster, and the slab, its mesh or a sheet's cell can be too small. A search of twice the effort from another seed, on 25 random pairs whose surface mostly stays intact, ended over 0.1 eV lower for 8 of 129 structures and as much higher for 1 (by at most 1.2 eV, or 11% of that one's binding against free atoms). It found 6 forms that the first hadn't, and missed 3. With a denser mesh (and a metal one layer thicker) or a wider sheet, the binding per atom of 12 clusters of four against free atoms moved by at most 0.09 eV (2%). Heaped less flat moved by at most 0.11 eV (10% of its mean size), but for one case whose new search missed the lowest heap, by 2.0 eV."], "members": [{"member": "2 atoms", "r²SCAN+rVV10": 2.16, "PBEsol": 2.01, "rev-vdW-DF2": 1.79}, {"member": "3 atoms", "note": "Its own record lists doubts.", "r²SCAN+rVV10": 1.89, "PBEsol": 1.86, "rev-vdW-DF2": 1.61}, {"member": "4 atoms", "note": "Its own record lists doubts.", "r²SCAN+rVV10": 1.63, "PBEsol": 1.55, "rev-vdW-DF2": 1.34}, {"member": "5 atoms", "r²SCAN+rVV10": 1.56, "PBEsol": 1.48, "rev-vdW-DF2": 1.3}, {"member": "6 atoms", "r²SCAN+rVV10": 1.36, "PBEsol": 1.28, "rev-vdW-DF2": 1.14}], "agreement": {"margin": 0.04, "all methods": {"on_each_member's_sign": {"agree": 5, "disagree": 0}, "on_each_pair's_order": {"agree": 9, "disagree": 0, "too_close_to_tell": 1}}, "PBEsol against r²SCAN+rVV10": {"on_each_member's_sign": {"agree": 5, "disagree": 0}, "on_each_pair's_order": {"agree": 10, "disagree": 0}, "mean_difference": -0.084, "mean_absolute_difference_as_percent_of_the_mean_size": 4.9, "mean_absolute_difference_in_changes_between_members_as_percent_of_their_mean_size": 12.4}, "rev-vdW-DF2 against r²SCAN+rVV10": {"on_each_member's_sign": {"agree": 5, "disagree": 0}, "on_each_pair's_order": {"agree": 9, "disagree": 0, "too_close_to_tell": 1}, "mean_difference": -0.284, "mean_absolute_difference_as_percent_of_the_mean_size": 16.5, "mean_absolute_difference_in_changes_between_members_as_percent_of_their_mean_size": 17.1}}}, {"quantity": "heaped less flat, for the whole cluster (positive if flat is lower), in eV", "methods_and_checks": ["Slab DFT in our DFT code, on the lowest flat and heaped clusters that a search with learned potentials and DFT found. Each semilocal method relaxed those, and any hybrid's or VASP's values are single points. A positive binding is a gain. One that breaks or much stretches a bond of the slab counts as reacted, and is used only where no other was found, or where most clusters react. A cluster is heaped if an atom sits on top of others, or stands over 1.2 Å above one and clearly further from the slab, so an upright one counts. Any other is called flat, and can be tilted, puckered or even three-dimensional. Either may be a saddle. This method missed our own marks against measurements. In r²SCAN+rVV10, dimers' binding on metals had a median error of 47% (0.09 eV; always guessing the measured median gives 34%), too strong in 6 of 14, with the right sign in 10 of 11 changes over 0.1 eV. Lone atoms' binding, nearly all on metals, had a median error of 26% (0.53 eV; always guessing the measured median gives 15%), too strong in 21 of 26, with the right sign in 48 of 62 changes over 0.1 eV. Whether the flat cluster of six is the lower gave the observed wetting in 50 of 59 pairs, and wrongly said 'wets' in 9 and 'does not wet' in 0, while guessing that metals alone are wetted gets 50. No nitride, silica or passivated face was among these. The search can miss a form's lowest cluster, and the slab, its mesh or a sheet's cell can be too small. A search of twice the effort from another seed, on 25 random pairs whose surface mostly stays intact, ended over 0.1 eV lower for 8 of 129 structures and as much higher for 1 (by at most 1.2 eV, or 11% of that one's binding against free atoms). It found 6 forms that the first hadn't, and missed 3. With a denser mesh (and a metal one layer thicker) or a wider sheet, the binding per atom of 12 clusters of four against free atoms moved by at most 0.09 eV (2%). Heaped less flat moved by at most 0.11 eV (10% of its mean size), but for one case whose new search missed the lowest heap, by 2.0 eV."], "members": [{"member": "3 atoms", "note": "Its own record lists doubts.", "r²SCAN+rVV10": 0.28, "PBEsol": 0.15, "rev-vdW-DF2": 0.26}, {"member": "4 atoms", "note": "Its own record lists doubts.", "r²SCAN+rVV10": 0.63, "PBEsol": 0.59, "rev-vdW-DF2": 0.68, "HSE06+D3(BJ)": 0.74}, {"member": "5 atoms", "r²SCAN+rVV10": -0.03, "PBEsol": -0.29, "rev-vdW-DF2": -0.09}, {"member": "6 atoms", "r²SCAN+rVV10": -0.88, "PBEsol": -1.15, "rev-vdW-DF2": -0.74, "HSE06+D3(BJ)": -0.7}], "agreement": {"margin": 0.05, "all methods": {"on_each_member's_sign": {"agree": 3, "disagree": 0, "too_close_to_tell": 1}, "on_each_pair's_order": {"agree": 6, "disagree": 0}}, "PBEsol against r²SCAN+rVV10": {"on_each_member's_sign": {"agree": 3, "disagree": 0, "too_close_to_tell": 1}, "on_each_pair's_order": {"agree": 6, "disagree": 0}, "mean_difference": -0.175, "mean_absolute_difference_as_percent_of_the_mean_size": 38.5, "mean_absolute_difference_in_changes_between_members_as_percent_of_their_mean_size": 16.9}, "rev-vdW-DF2 against r²SCAN+rVV10": {"on_each_member's_sign": {"agree": 3, "disagree": 0, "too_close_to_tell": 1}, "on_each_pair's_order": {"agree": 6, "disagree": 0}, "mean_difference": 0.0275, "mean_absolute_difference_as_percent_of_the_mean_size": 14.8, "mean_absolute_difference_in_changes_between_members_as_percent_of_their_mean_size": 13.8}, "HSE06+D3(BJ) against r²SCAN+rVV10": {"on_each_member's_sign": {"agree": 2, "disagree": 0}, "on_each_pair's_order": {"agree": 1, "disagree": 0}, "mean_difference": 0.145, "mean_absolute_difference_as_percent_of_the_mean_size": 19.2, "mean_absolute_difference_in_changes_between_members_as_percent_of_their_mean_size": 4.6}}}]}